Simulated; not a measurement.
{"material": "P4/nmm TaMoN(001) on P-3m1 TiS₂(0001)", "family": "metals on semiconductors and insulators", "design": {"substrate": "TiS2", "film": "TaMoN", "fit": 1}, "method": "One abrupt interface between two stoichiometric slabs in vacuum, at 0 K, with the film strained to the substrate. Indices are on the axes of each space group's standard setting. Each crystal was relaxed beforehand in r²SCAN+rVV10 in VASP. The learned potential PET-MAD ranked its faces and endings, and with D3 chose the arrangement, and but for magnetic metals and some other magnets set the film's thinning and inner displacements and each slab's far face, which DFT holds as they are. r²SCAN+rVV10 in our DFT code (PAW, 480 eV, dipole correction) relaxed up to 6 Å on each side of the interface, and the same atoms of each slab alone, for up to three pairs of endings. The values are those of the pair with the highest work of separation less the cost of its two cuts, which is the potential's less what the bare slabs gain in DFT. Band edges are those of the unstrained bulk crystals in HSE06, plus any spin–orbit shift from r²SCAN in VASP, lined up by the atoms' potentials in each slab's middle, and followed to the interface along any field there.", "check_against_measurements": {"summary": "The barriers were compared with published measurements on 249 pairs, whatever face was measured and with a pair's two barriers related by its measured gap, and were 0.45 eV off for electrons and 0.53 for holes (root mean square), with the largest misses on wide gaps. Their differences between two substrates under one metal beat predicting none, though for electrons only narrowly without the gaps of over 5 eV, but those between two metals on one substrate didn't: they were 0.44 eV off against 0.38, though 70% of those measured at 0.2 eV or more had the right sign. The works were compared with those of 62 pairs, mostly from liquid drops on ceramics or glass and then raised by 28% (the median by which the solid metals' calculated surface energies exceed their liquids' measured surface tensions), and were 0.76 J/m² too high on average, most of all on nitrides, SiC and diamond, and their differences were worse than predicting none (1.04 against 0.54 J/m²). The dipole is unchecked. Where two metals' barriers were calculated to differ by 0.65 eV or more, the measured difference was typically a third of that, so a ranking of metals is the calculation's, and may not hold in real contacts. The 25 electron barriers that were calculated at 0.6 eV or less, with 1.5 eV or more for holes, were 0.5 eV too low on average. About a fifth of the library was added after this comparison: most of its magnets, ordered alloys and semimetals, every crystal of over 24 atoms, and those with Pr, Nd or a noble gas. Eleven electron barriers with those metals, seven of them Cr's, were then 0.77 eV off, or 0.43 without Cr on BN, which was 2.2 eV too low. Three more were stopped unfinished.", "properties": {"electron barrier": {"bar": "missed, with an error in a change of substrate of 0.63 eV, against a bar of 0.40 and 1.31 for predicting no change", "least_change_taken_as_resolved": "0.65 eV"}, "hole barrier": {"bar": "missed, with an error in a change of substrate of 0.80 eV, against a bar of 0.40 and 1.71 for predicting no change", "least_change_taken_as_resolved": "0.8 eV"}}, "failed": {"a barrier's change between two metals on one substrate": "an error of 0.44 eV, against a bar of 0.40 and 0.38 for predicting no change", "work of separation": "an error in a change of 1.04 J/m², against a bar of 0.45 and 0.54 for predicting no change"}}, "known_limit": "Against measurements of liquid metals on crystals with a gap, this method's works of separation did worse than predicting no change. They are those of ideal, clean faces, and can be many times the measured ones, above all on diamond, SiC and nitrides.", "warnings": ["Nothing tests how far the two crystals would react in time, or whether this interface could be grown. Other faces, endings or oxygen contents can give very different values."], "caution": "Some of these results are doubtful; see the notes after them.", "substrate": {"formula": "TiS2", "space_group": "P-3m1", "lattice_lengths_A": [3.412, 3.412, 5.724], "face": "(0001)", "cells_in_the_ending": 1, "outer_planes_before_relaxing": "S, Ti at 1.4 Å, S at 2.8 Å", "on_the_relaxed_bare_face": "each element's outermost atom lies at a depth of 0.0 Å for S and 1.4 Å for Ti", "hse06_gap_eV": 0.61, "r2scan_rvv10_gap_without_spin_orbit_coupling_eV": 0.12, "spin_orbit_coupling_included": false, "bare_ionisation_energy_eV": 6.28, "bare_electron_affinity_eV": 5.67}, "film": {"formula": "TaMoN", "space_group": "P4/nmm", "lattice_lengths_A": [3.072, 3.072, 7.81], "face": "(001)", "cells_in_the_ending": 1, "outer_planes_before_relaxing": "N, Ta at 0.3 Å, Mo at 2.2 Å", "on_the_relaxed_bare_face": "each element's outermost atom lies at a depth of 0.0 Å for N, 0.4 Å for Ta and 2.3 Å for Mo", "note": "The lattice lengths are the unstrained crystal's, and the bare levels the strained film's.", "bare_work_function_eV": 2.65}, "fit": "8 cells of TaMoN(001) on 7 of TiS₂(0001), with [010] along [1-100], in 70.6 Å² and 180 atoms; the film is strained by −2.8% and −3.8% in the plane and +2.5% along its normal", "values": {"electron_barrier_eV": 0.24, "hole_barrier_eV": 0.38, "work_of_separation_J_per_m2": 1.72, "shortest_distance_across_A": 2.61, "interface_dipole_eV": -3.25}, "standard_errors": {"electron_barrier_eV": 0.2, "hole_barrier_eV": 0.2, "interface_dipole_eV": 0.2}, "definitions": {"electron_barrier_eV": "The substrate's conduction edge less the Fermi level.", "hole_barrier_eV": "The Fermi level less the substrate's valence edge.", "work_of_separation_J_per_m2": "The energy to part the interface into two relaxed slabs, with the film still strained.", "shortest_distance_across_A": "The shortest distance between an atom of the substrate and one of the film.", "interface_dipole_eV": "How far joining raises the film's levels against the substrate's, from where a common vacuum level puts them.", "standard_errors": "Rough allowances for tied endings, a field in a slab, charge in r²SCAN's bands or a semimetal's gap on the k-mesh. They aren't statistical, and leave out the method's own error."}, "search": ["the learned potential PET-MAD, with D3's dispersion, relaxed 32 placings, and has a work of separation of 1.78 J/m² for this one", "TiS₂ ends, before relaxing and in one cell of its face, in S, Ti at 1.4 Å, S at 2.8 Å", "TaMoN ends, before relaxing and in one cell of its face, in N, Ta at 0.3 Å, Mo at 2.2 Å"], "other_endings": [], "bonding": "shortest distance across 2.61 Å (Ta–S, the film's atom first); contacts within 1.17 times their covalent radii and 0.7 Å of both atoms' shortest: Ta–S 11.3 per nm² at 2.61–3.17 Å", "structure": {"cell_A": [[0.0, 5.91, 0.0], [-11.943, -2.955, 0.0], [0.0, 0.0, 50.4]], "symbols": "S Ti S S Ti S S Ti S S Ti S S Ti S S Ti S S Ti S S Ti S S Ti S S Ti S S Ti S S Ti S S Ti S S Ti S S Ti S S Ti S S Ti S S Ti S S Ti S S Ti S S Ti S S Ti S S Ti S S Ti S S Ti S S Ti S S Ti S S Ti S N Ta Mo Mo Ta N N Ta Mo Mo Ta N N Ta Mo Mo Ta N N Ta Mo Mo Ta N N Ta Mo Mo Ta N N Ta Mo Mo Ta N N Ta Mo Mo Ta N N Ta Mo Mo Ta N N Ta Mo Mo Ta N N Ta Mo Mo Ta N N Ta Mo Mo Ta N N Ta Mo Mo Ta N N Ta Mo Mo Ta N N Ta Mo Mo Ta N N Ta Mo Mo Ta N N Ta Mo Mo Ta N", "substrate_atoms": 84, "positions_from_the_learned_potential_A": [[-8.53, 0.98, 7.0], [-10.24, -0.01, 8.41], [-10.24, 1.97, 9.82], [-8.53, 0.98, 12.73], [-10.24, -0.0, 14.13], [-10.24, 1.97, 15.54], [-8.53, 0.98, 18.45], [-10.24, -0.0, 19.86], [-10.24, 1.97, 21.26], [-8.53, 0.99, 24.15], [-10.23, 0.01, 25.55], [-10.21, 1.99, 27.0], [-5.12, 0.98, 7.0], [-6.83, -0.01, 8.41], [-6.83, 1.97, 9.82], [-5.12, 0.98, 12.73], [-6.82, -0.0, 14.13], [-6.82, 1.97, 15.54], [-5.12, 0.98, 18.45], [-6.82, -0.0, 19.86], [-6.82, 1.97, 21.26], [-5.12, 1.01, 24.13], [-6.81, 0.03, 25.52], [-6.87, 1.99, 26.99], [-6.83, 3.93, 7.0], [-8.54, 2.94, 8.41], [-8.53, -0.99, 9.82], [-6.82, 3.94, 12.73], [-8.53, 2.96, 14.13], [-8.53, -0.98, 15.54], [-6.82, 3.94, 18.45], [-8.53, 2.96, 19.86], [-8.53, -0.98, 21.26], [-6.82, 3.97, 24.13], [-8.51, 2.99, 25.49], [-8.47, -0.99, 26.96], [-1.71, 0.98, 7.0], [-3.42, -0.01, 8.41], [-3.41, 1.97, 9.82], [-1.71, 0.98, 12.73], [-3.41, -0.0, 14.13], [-3.41, 1.97, 15.54], [-1.71, 0.98, 18.45], [-3.41, -0.0, 19.86], [-3.41, 1.97, 21.26], [-1.69, 1.01, 24.12], [-3.41, 0.05, 25.49], [-3.51, 1.98, 26.98], [-3.41, 3.93, 7.0], [-5.12, 2.94, 8.41], [-5.12, -0.99, 9.82], [-3.41, 3.94, 12.73], [-5.12, 2.96, 14.13], [-5.12, -0.98, 15.54], [-3.41, 3.94, 18.45], [-5.12, 2.96, 19.86], [-5.12, -0.98, 21.26], [-3.4, 3.97, 24.12], [-5.1, 3.0, 25.49], [-4.99, -0.98, 26.98], [-10.24, -1.98, 7.0], [-0.0, 5.9, 8.41], [-0.0, 1.97, 9.82], [-10.24, -1.97, 12.73], [0.0, 0.0, 14.13], [-11.94, -0.98, 15.54], [-10.24, -1.97, 18.45], [0.0, 0.0, 19.86], [-11.94, -0.98, 21.26], [-10.23, -1.94, 24.15], [-0.0, 0.04, 25.49], [-0.09, 1.97, 26.97], [-0.0, 3.93, 7.0], [-1.71, 2.94, 8.41], [-1.71, 4.92, 9.82], [-11.94, 0.98, 12.73], [-1.71, 2.96, 14.13], [-1.71, 4.93, 15.54], [-11.94, 0.98, 18.45], [-1.71, 2.96, 19.86], [-1.71, 4.93, 21.26], [-11.92, 0.99, 24.15], [-1.7, 2.99, 25.5], [-1.62, 4.94, 26.98], [-4.18, -0.96, 43.4], [-5.67, 3.47, 43.03], [-4.18, -0.96, 41.14], [-5.67, 3.47, 39.58], [-4.18, -0.96, 37.73], [-5.67, 3.47, 37.37], [-4.18, -0.96, 35.44], [-5.67, 3.47, 35.08], [-4.18, -0.96, 33.22], [-5.67, 3.47, 31.65], [-4.22, -0.96, 29.64], [-5.68, 3.47, 29.47], [-4.18, 1.99, 43.4], [-5.67, 0.52, 43.03], [-4.18, 1.99, 41.14], [-5.67, 0.52, 39.58], [-4.18, 2.0, 37.73], [-5.67, 0.52, 37.37], [-4.18, 2.0, 35.44], [-5.67, 0.52, 35.08], [-4.18, 1.99, 33.22], [-5.67, 0.52, 31.65], [-4.14, 1.99, 29.63], [-5.68, 0.52, 29.47], [-7.17, -0.96, 43.4], [-8.66, 3.47, 43.03], [-7.17, -0.96, 41.14], [-8.66, 3.47, 39.58], [-7.16, -0.96, 37.73], [-8.66, 3.47, 37.37], [-7.16, -0.96, 35.44], [-8.66, 3.47, 35.08], [-7.16, -0.96, 33.22], [-8.65, 3.46, 31.68], [-7.2, -0.96, 29.72], [-8.66, 3.47, 29.5], [-7.17, 1.99, 43.4], [-8.66, 0.52, 43.03], [-7.17, 1.99, 41.14], [-8.66, 0.52, 39.58], [-7.16, 2.0, 37.73], [-8.66, 0.52, 37.37], [-7.16, 2.0, 35.44], [-8.66, 0.52, 35.08], [-7.16, 1.99, 33.23], [-8.65, 0.53, 31.68], [-7.15, 1.99, 29.62], [-8.66, 0.52, 29.49], [-10.15, -0.96, 43.4], [-11.64, -2.44, 43.03], [-10.15, -0.96, 41.14], [-11.65, -2.44, 39.58], [-10.15, -0.96, 37.73], [-11.64, -2.44, 37.37], [-10.15, -0.96, 35.44], [-11.64, -2.44, 35.08], [-10.15, -0.96, 33.22], [-11.66, -2.45, 31.67], [-10.15, -0.96, 29.78], [-11.63, -2.44, 29.5], [-10.15, 1.99, 43.4], [-11.64, 0.52, 43.03], [-10.15, 1.99, 41.14], [-11.65, 0.52, 39.58], [-10.15, 2.0, 37.73], [-11.64, 0.52, 37.37], [-10.15, 2.0, 35.44], [-11.64, 0.52, 35.08], [-10.15, 1.99, 33.23], [-11.66, 0.53, 31.67], [-10.16, 1.99, 29.62], [-11.64, 0.52, 29.49], [-1.19, 1.99, 43.4], [-2.69, 0.52, 43.03], [-1.2, 1.99, 41.14], [-2.69, 0.52, 39.58], [-1.19, 2.0, 37.73], [-2.69, 0.52, 37.37], [-1.19, 2.0, 35.44], [-2.69, 0.52, 35.08], [-1.2, 2.0, 33.22], [-2.7, 0.51, 31.64], [-1.16, 1.99, 29.69], [-2.68, 0.51, 29.46], [-1.19, 4.95, 43.4], [-2.69, 3.47, 43.03], [-1.2, 4.95, 41.14], [-2.69, 3.47, 39.58], [-1.19, 4.95, 37.73], [-2.69, 3.47, 37.37], [-1.19, 4.95, 35.44], [-2.69, 3.47, 35.08], [-1.2, 4.95, 33.23], [-2.69, 3.48, 31.64], [-1.22, 4.95, 29.62], [-2.68, 3.47, 29.46]], "relaxed_positions_A": [[-8.53, 0.98, 7.0], [-10.24, -0.01, 8.41], [-10.24, 1.97, 9.82], [-8.53, 0.98, 12.73], [-10.24, 0.0, 14.13], [-10.24, 1.97, 15.54], [-8.53, 0.98, 18.45], [-10.24, 0.0, 19.86], [-10.24, 1.97, 21.26], [-8.54, 0.98, 24.19], [-10.23, -0.0, 25.61], [-10.22, 1.99, 27.03], [-5.12, 0.98, 7.0], [-6.83, -0.01, 8.41], [-6.83, 1.97, 9.82], [-5.12, 0.98, 12.73], [-6.82, 0.0, 14.13], [-6.82, 1.97, 15.54], [-5.12, 0.98, 18.45], [-6.82, 0.0, 19.86], [-6.82, 1.97, 21.26], [-5.12, 1.0, 24.16], [-6.81, 0.02, 25.56], [-6.87, 1.99, 27.02], [-6.83, 3.93, 7.0], [-8.54, 2.94, 8.41], [-8.53, -0.99, 9.82], [-6.82, 3.94, 12.73], [-8.53, 2.96, 14.13], [-8.53, -0.98, 15.54], [-6.82, 3.94, 18.45], [-8.53, 2.96, 19.86], [-8.53, -0.98, 21.26], [-6.83, 3.97, 24.16], [-8.52, 2.97, 25.53], [-8.46, -1.0, 27.02], [-1.71, 0.98, 7.0], [-3.42, -0.01, 8.41], [-3.41, 1.97, 9.82], [-1.71, 0.98, 12.73], [-3.41, 0.0, 14.13], [-3.41, 1.97, 15.54], [-1.71, 0.98, 18.45], [-3.41, 0.0, 19.86], [-3.41, 1.97, 21.26], [-1.69, 1.01, 24.15], [-3.4, 0.04, 25.51], [-3.51, 1.98, 26.99], [-3.41, 3.93, 7.0], [-5.12, 2.94, 8.41], [-5.12, -0.99, 9.82], [-3.41, 3.94, 12.73], [-5.12, 2.96, 14.13], [-5.12, -0.98, 15.54], [-3.41, 3.94, 18.45], [-5.12, 2.96, 19.86], [-5.12, -0.98, 21.26], [-3.41, 3.96, 24.15], [-5.11, 2.99, 25.51], [-4.99, -0.98, 27.0], [-10.24, -1.98, 7.0], [-0.0, 5.9, 8.41], [-0.0, 1.97, 9.82], [-10.24, -1.97, 12.73], [0.0, 0.0, 14.13], [-11.94, -0.98, 15.54], [-10.24, -1.97, 18.45], [0.0, 0.0, 19.86], [-11.94, -0.98, 21.26], [-10.23, -1.94, 24.18], [0.0, 0.02, 25.53], [-0.1, 1.96, 27.02], [-0.0, 3.93, 7.0], [-1.71, 2.94, 8.41], [-1.71, 4.92, 9.82], [-11.94, 0.98, 12.73], [-1.71, 2.96, 14.13], [-1.71, 4.93, 15.54], [-11.94, 0.98, 18.45], [-1.71, 2.96, 19.86], [-1.71, 4.93, 21.26], [-11.92, 0.98, 24.19], [-1.7, 2.98, 25.53], [-1.63, 4.94, 27.0], [-4.18, -0.96, 43.37], [-5.68, 3.47, 43.01], [-4.18, -0.96, 41.11], [-5.68, 3.47, 39.55], [-4.18, -0.96, 37.71], [-5.67, 3.47, 37.35], [-4.18, -0.96, 35.41], [-5.67, 3.47, 35.05], [-4.18, -0.96, 33.17], [-5.67, 3.47, 31.63], [-4.23, -0.96, 29.63], [-5.68, 3.47, 29.46], [-4.18, 1.99, 43.37], [-5.68, 0.51, 43.01], [-4.18, 1.99, 41.11], [-5.68, 0.52, 39.55], [-4.18, 1.99, 37.71], [-5.67, 0.52, 37.35], [-4.18, 1.99, 35.41], [-5.67, 0.52, 35.05], [-4.18, 1.99, 33.17], [-5.67, 0.52, 31.62], [-4.13, 1.99, 29.62], [-5.68, 0.52, 29.45], [-7.17, -0.96, 43.37], [-8.66, 3.47, 43.01], [-7.17, -0.96, 41.11], [-8.66, 3.47, 39.55], [-7.17, -0.96, 37.71], [-8.66, 3.47, 37.35], [-7.17, -0.96, 35.41], [-8.66, 3.47, 35.05], [-7.16, -0.96, 33.17], [-8.66, 3.47, 31.65], [-7.21, -0.96, 29.67], [-8.66, 3.46, 29.49], [-7.17, 1.99, 43.37], [-8.66, 0.51, 43.01], [-7.17, 1.99, 41.11], [-8.66, 0.52, 39.55], [-7.17, 1.99, 37.71], [-8.66, 0.52, 37.35], [-7.17, 1.99, 35.41], [-8.66, 0.52, 35.05], [-7.16, 1.99, 33.17], [-8.66, 0.52, 31.64], [-7.14, 1.99, 29.64], [-8.67, 0.53, 29.48], [-10.15, -0.96, 43.37], [-11.65, -2.44, 43.01], [-10.16, -0.96, 41.11], [-11.65, -2.44, 39.55], [-10.15, -0.96, 37.71], [-11.64, -2.44, 37.35], [-10.15, -0.96, 35.41], [-11.65, -2.44, 35.05], [-10.15, -0.96, 33.17], [-11.65, -2.44, 31.64], [-10.14, -0.96, 29.71], [-11.64, -2.45, 29.48], [-10.15, 1.99, 43.37], [-11.65, 0.51, 43.01], [-10.16, 1.99, 41.11], [-11.65, 0.52, 39.55], [-10.15, 1.99, 37.71], [-11.64, 0.52, 37.35], [-10.15, 1.99, 35.41], [-11.65, 0.52, 35.05], [-10.15, 1.99, 33.18], [-11.65, 0.52, 31.64], [-10.16, 2.0, 29.64], [-11.64, 0.53, 29.47], [-1.2, 1.99, 43.37], [-2.69, 0.51, 43.01], [-1.2, 1.99, 41.11], [-2.69, 0.52, 39.55], [-1.2, 1.99, 37.71], [-2.69, 0.52, 37.35], [-1.2, 1.99, 35.41], [-2.69, 0.52, 35.05], [-1.2, 1.99, 33.17], [-2.69, 0.52, 31.62], [-1.15, 1.99, 29.65], [-2.69, 0.51, 29.45], [-1.2, 4.95, 43.37], [-2.69, 3.47, 43.01], [-1.2, 4.95, 41.11], [-2.69, 3.47, 39.55], [-1.2, 4.95, 37.71], [-2.69, 3.47, 37.35], [-1.2, 4.95, 35.41], [-2.69, 3.47, 35.05], [-1.2, 4.95, 33.17], [-2.69, 3.47, 31.62], [-1.23, 4.95, 29.63], [-2.69, 3.47, 29.45]], "largest_force_eV_per_A": 0.07}, "notes_on_the_results": {"warnings": ["The Fermi level has reached r²SCAN's own conduction band, whose carriers hold it back, so the barriers are less sure. The edges are read just behind the relaxed atoms."]}, "run_times": ["structure search with the learned potential PET-MAD and D3 (180 atoms): 241 s on 16 vCPUs (Intel Xeon).", "r²SCAN+rVV10 potentials and edges of a bulk crystal in our DFT code (3 atoms): 9 s on 16 vCPUs (Intel Xeon).", "HSE06 band edges of a bulk crystal in our DFT code (3 atoms): 12 s on 16 vCPUs (Intel Xeon).", "r²SCAN+rVV10 relaxation of a slab in our DFT code, 3 runs (84 to 180 atoms): 42 to 665 s each on 16 vCPUs (AMD EPYC, Intel Xeon).", "r²SCAN+rVV10 single point of a slab in our DFT code (180 atoms): 782 s on 60 vCPUs (Intel Xeon).", "r²SCAN+rVV10 single point of a slab in our DFT code, 2 runs (84 to 96 atoms): 77 to 142 s each on 16 vCPUs (AMD EPYC)."]}